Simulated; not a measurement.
{"formula": "CrZr3Te8", "space_group": "R-3m", "property": "altermagnetism and spin splitting", "method": {"name": "r²SCAN+rVV10", "program": "dft", "known_error": "Its classing of a given order agreed with a second analysis for all 137 antiferromagnets in our tests, so it is as sure as the calculated order and structure."}, "notes": ["These values belong to the calculated collinear order, which may well not be the real one, and another order would have others.", "The values leave out spin–orbit coupling.", "The remaining notes are on the crystal's structure and ground state.", "r²SCAN+rVV10 can give a metal moments that are too large, or that the real one lacks, and can choose the wrong order."], "structure": {"cell": {"a": 7.837, "c": 20.821}, "sites": [["Cr", "3a", 0, 0, 0], ["Zr", "9e", 0.5, 0, 0], ["Te", "6c", 0, 0, 0.2468], ["Te", "18h", 0.1601, 0.8399, 0.0836]], "relaxed_in": "r²SCAN+rVV10", "starting_structure": "a guess, made by putting other elements into a known structure and scaling its cell"}, "values": {"is_altermagnet": false, "largest_spin_moment_within_a_sphere_μB": 3.1}, "ground_state": {"method": "r²SCAN+rVV10", "program": "dft", "energy_above_hull_meV_per_atom": 43, "magnetic_order": "antiferromagnetic"}, "notes_on_the_results": {"notes": ["In the calculated order, spins are opposed in 2/3 of the Cr–Cr pairs at 7.84 Å and in 2/3 at 8.29 Å. The real crystal's pattern can be another.", "It isn't an altermagnet, since a translation takes one spin's atoms to the other's, which makes the two spins' bands the same at every k-point. None of the orders that were searched is one.", "The remaining notes are on the crystal's structure and ground state.", "The crystal's relaxation began in space group C2/m with 12 atoms in the primitive cell, and ended within 0.03 Å of the higher symmetry of space group R-3m."]}}